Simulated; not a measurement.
{"formula": "Ra3SrTe4", "space_group": "Cmmm", "property": "effective masses", "method": {"name": "r²SCAN+rVV10 without spin–orbit coupling or phonons, as the bare bands' conductivity masses, averaged over each edge's carriers at 300 K", "program": "The DFT code and BoltzTraP2 26.3.1", "known_error": "In our tests against HSE06 with spin–orbit coupling, r²SCAN's mean masses were 8% off for the electrons of 12 semiconductors and 13% off for the holes of nine, which were mostly too light."}, "notes": ["A carrier's mass is the harmonic mean over directions.", "The distance to the next band is the least at one k-point, among the states within 0.1 eV of the edge.", "Spin–orbit coupling on its heavy atoms can change the masses markedly.", "Coordinates of k are in the reciprocal axes of the conventional cell.", "The remaining notes are on the crystal's structure and ground state.", "Nearly all the compounds of Ra from which the hull is built are copies of like elements' compounds, so a missing competing phase is likelier than usual.", "The gap in r²SCAN+rVV10 is typically 20 to 30% too narrow, by our tests.", "With spin–orbit coupling a gap in r²SCAN+rVV10 is usually too narrow, so it needn't be nearer the real one than the gap without."], "structure": {"cell": {"a": 10.027, "b": 14.169, "c": 5.008}, "sites": [["Ra", "2a", 0, 0, 0], ["Ra", "4f", 0.25, 0.25, 0.5], ["Sr", "2b", 0.5, 0, 0], ["Te", "4h", 0.2631, 0, 0.5], ["Te", "4i", 0, 0.257, 0]], "relaxed_in": "r²SCAN+rVV10", "starting_structure": "a guess, made by putting other elements into another crystal's structure, with its cell estimated from like compounds, by learned potentials and a fit to DFT's volumes"}, "values": {"electron_mass_mₑ": 0.42, "electron_masses_by_direction_mₑ": {"along b": 0.38, "along a": 0.44, "along c": 0.44}, "electron_density_of_states_mass_mₑ": 0.7, "effective_density_of_conduction_states_at_300_K_per_cm3": 1.5e+19, "conduction_bottom_at": "zone-boundary point k = (0, 1, 0.5)", "distance_to_the_next_conduction_band_eV": 0.03, "hole_mass_mₑ": 0.73, "hole_masses_by_direction_mₑ": {"along b": 0.71, "along c": 0.73, "along a": 0.75}, "hole_density_of_states_mass_mₑ": 1.8, "effective_density_of_valence_states_at_300_K_per_cm3": 5.9e+19, "valence_top_at": "Γ", "distance_to_the_next_valence_band_eV": 0.0}, "ground_state": {"method": "r²SCAN+rVV10", "program": "dft", "energy_above_hull_meV_per_atom": 22, "magnetic_order": "none"}, "notes_on_the_results": {"notes": ["Three bands meet at the valence top, to within 5 meV."]}, "run_times": {"this_property": ["r²SCAN+rVV10 single point with band energies (8 atoms, 32 k-points, bands at 33 k-points): 47 s on 4 vCPUs (Intel Xeon).", "r²SCAN+rVV10 single point with band energies, 5 runs (8 atoms, 32 k-points): from 20 s (bands at 176 k-points) to 72 s (bands at 320 k-points) on 16 vCPUs, summing to 4.0 min.", "BoltzTraP2, band interpolation and Boltzmann transport (8 atoms, 7 bands, 682 irreducible k-points): 11 s on 4 vCPUs (AMD EPYC).", "Together these used 67 vCPU-minutes."]}}